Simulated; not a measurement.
{"what": "One Ar atom of 25 eV hits fluorinated monoclinic HfO₂(-111), with 18.3 F per nm², at 30° from the normal, as an ion from a plasma would", "aimed_at": "point 2 of an evenly scattered sequence, travelling at 36° from the x axis", "series": "Other records change one of the energy, the projectile, the angle, the aim and the surface.", "method": "Born–Oppenheimer dynamics on r²SCAN forces from plane-wave PAW DFT in VASP, at a cutoff of 400 eV, with the PAW files F_GW_new, Hf_sv_GW, O_GW_new and Ar_GW, the Γ point, Gaussian smearing of 0.08 eV and no dipole correction. Our script moved the atoms by velocity Verlet, with a varying time step. The slab was relaxed in r²SCAN, to forces of 0.04 eV/Å, and starts at rest, with no thermal or zero-point motion. The Ar arrives as a neutral atom with 25 eV far from the surface, and stands for an ion that has been neutralised on its way in. The atoms at the slab's back are on weak springs, with friction and a mass of at least 16 daltons, so that they take up the shock as a deep solid would. Atoms over 4.6 Å to the side of the first contact have a weaker friction, which takes up what would have spread sideways, unless the projectile has touched them or they're off their sites. Spin-polarised states are tried as atoms come loose. They're also tried every 70 steps while a bond is broken. From 109 fs on, up to 32 more trials come every four steps while a recoil of B, C, N, O, S, Se, Mo or W that has been torn from its bonds has no moment, or has come back with a high spin (when a lower one is tried), and up to 20 of them every ten steps while a bond is broken and there's no spin. A torn recoil counts as loose. If a trial's state is lower, and the atom or group that gains the moment is loose, that gets the difference back as motion, having been pulled back by too high a state. Otherwise the difference is lost. Whatever comes clear of the slab is taken out of the cell, and its energy is corrected for the rest of its way by calculating it and the slab apart. The run ends 60 fs after the last atom had 1 eV or was on its way out, or at a limit of time or steps. It goes on for up to 510 fs after the hardest collision while a halogen, or a projectile heavier than He, is driven in and most of the energy is potential, since it may then rebound. If a bond has changed, an atom other than H is over 2 Å from its place, or the slab has gained or lost an atom, it's then relaxed with its back held, which is a sudden quench.", "surface": "The slab was cut from the bulk crystal, with 3 trilayers, of which the lowest is held. Some of the top layer's O were each exchanged for two F, at places that were sought with the learned potential PET-MAD and ranked in r²SCAN+rVV10. That layer is an oxyfluoride, with about a quarter of the F below the surface. Its back has the same ending, which is held too. The cell is Hf₃₆O₄₈F₄₈, over 131 Å², and 10.8 Å thick. Here only 45 atoms count as its back, and the rest are free.", "known_errors": "This is one trajectory, and no yield or mean. The first collision changes smoothly with the aim and the energy, but what leaves and what damage stays can change wholly with a shift of a few tenths of an Å, as a real surface's vibrations would bring. The surface is undamaged, where one under a plasma is soon disordered. The electrons stay in their ground state, so an ion's neutralisation energy and any heating of the electrons are left out. Along the part of its path that lies no more than 1 Å outside the slab, Lindhard and Scharff's formula puts the projectile's loss to them at 1.3 eV (5% of its energy), which is only a rough guide for so slow an atom, and ignores the slab's gap, which should lessen it. The usual cells' sizes and frictions were tested with the learned potential NEP89 and a ZBL repulsion, on 780 impacts of Ar at 25 to 75 eV on 13 surfaces, against cells of about 800 to 1,500 atoms, which for the amorphous ones were wider but no deeper. The projectile's fate was the same in 97%, and the energy that it kept differed by a mean 0.4% of the impact's. Where either cell lost an atom off its top, both lost as many in about 70%. The counts of broken bonds differed by 28% of their mean. This sort of impact hasn't been checked against measurements.", "doubts": ["Some of these results are doubtful; see the notes after them."], "depths": "Depths count down from the host's top, which is the highest atom of its own elements in the slab at rest, outside any loose molecule, and are negative above that. Bonds are judged by distance.", "first_atoms_near_the_line_of_flight_in_r²SCAN": [{"atom": "F", "depth_Å": -1.19, "off_the_line_by_Å": 1.02, "bonded_to": "1 Hf", "its_shortest_bond_Å": 1.89, "Bader_charge_e": -0.65}, {"atom": "F", "depth_Å": -0.96, "off_the_line_by_Å": 1.97, "bonded_to": "2 Hf", "its_shortest_bond_Å": 2.0, "Bader_charge_e": -0.71}, {"atom": "Hf", "depth_Å": 0.29, "off_the_line_by_Å": 0.64, "bonded_to": "4 O and 5 F", "its_shortest_bond_Å": 1.89, "Bader_charge_e": 2.76}, {"atom": "F", "depth_Å": -0.89, "off_the_line_by_Å": 1.44, "bonded_to": "3 Hf", "its_shortest_bond_Å": 2.04, "Bader_charge_e": -0.72}], "outcome_in_r²SCAN": "The Ar is reflected, and keeps 3.35 eV (13.4% of its energy). Nothing else leaves within 465 fs. No bond is left broken or new.", "the_trajectory_in_r²SCAN": {"fs": 465, "steps": 189, "the_projectile's_greatest_depth_Å": -1.68, "its_closest_approaches_Å": {"F": 1.69, "Hf": 2.08, "O": 2.81}, "what_came_clear": [{"what": "Ar", "through": "the top", "clear_after_fs": 148, "kinetic_energy_far_away_eV": 3.35, "degrees_from_the_normal": 25, "turned_by_degrees": 125, "cost_of_the_rest_of_its_way_when_taken_out_eV": 0.01}], "greatest_kinetic_energy_of_one_of_the_slab's_atoms_eV": {"O": {"in_the_trajectory": 2.25, "from_a_head-on_collision_of_two_free_atoms": 20.42}, "Hf": {"in_the_trajectory": 1.99, "from_a_head-on_collision_of_two_free_atoms": 14.94}, "F": {"in_the_trajectory": 7.88, "from_a_head-on_collision_of_two_free_atoms": 21.84}}, "where_the_energy_is_at_the_end_eV": {"the_motion_of_all_that_left": 3.35, "the_motion_of_all_that_stayed": 4.95, "potential_energy": 6.46, "taken_up_by_friction": 11.12, "lost_by_the_total's_error": -0.89}, "some_steps": {"columns": ["fs", "the projectile's depth, Å", "its kinetic energy, eV", "its nearest atom, Å", "the slab's kinetic energy, eV", "the potential energy, eV"], "rows": [[1.2, -4.77, 25.01, "F 3.27", 0.0, -0.01], [7.1, -4.2, 25.0, "F 2.93", 0.0, 0.01], [13.0, -3.64, 24.85, "F 2.69", 0.0, 0.16], [18.9, -3.09, 23.73, "F 2.12", 0.03, 1.24], [25.0, -2.57, 18.54, "F 1.73", 1.05, 5.44], [27.5, -2.38, 15.48, "F 1.69", 2.76, 6.81], [33.1, -2.07, 11.61, "F 1.96", 7.72, 5.69], [43.4, -1.72, 5.44, "F 1.82", 8.61, 11.05], [79.5, -2.34, 2.82, "F 2.49", 12.55, 9.41], [95.4, -2.85, 3.07, "F 2.60", 9.6, 11.88], [112.0, -3.42, 3.29, "F 2.78", 6.41, 14.57], [145.5, -4.65, 3.36, "F 3.57", 7.87, 12.29], [186.3, null, null, null, 9.28, 9.86], [437.8, null, null, null, 5.08, 6.84]]}}, "the_hardest_collision": {"about": "The step with the greatest force on the projectile, before anything had left. Its potential energy counts from the slab at rest and the projectile far away, and is a single point in each method on r²SCAN's structures.", "fs": 27.5, "depth_Å": -2.38, "nearest_atom": "F", "distance_Å": 1.69, "r²SCAN_force_eV_per_Å": 20.6, "the_projectile's_kinetic_energy_eV": 15.48, "potential_energy_eV": {"r²SCAN": 6.81, "r²SCAN+rVV10": 6.65, "PBEsol": 6.41, "RPBE": 7.35}, "the_methods'_spread": "0.94 eV, which is 4% of the impact's energy"}, "starting_structure": {"about": "36 atoms at and beneath the first contact, relaxed in r²SCAN. All places are in Cartesian Å, with x and y from the aim, and z from the host's top. The line of flight crosses x = y = 0 at z = 3.78.", "cell": [[11.87, 0.0, 0.0], [-4.945, 11.033, 0.0], [0.0, 0.0, 24.8]], "r²SCAN_gap_on_these_k-points_eV": 5.22, "atoms": ["F -1.70 -0.81 1.78", "F 1.16 -0.20 1.19", "F -0.46 1.90 0.96", "F 2.11 2.40 0.89", "F -4.15 -1.27 0.89", "F -0.28 -2.50 0.64", "F 0.38 4.85 0.64", "F -2.98 0.86 0.33", "F 2.62 -2.82 0.33", "Hf -2.03 -1.33 0.00", "Hf 4.23 2.35 0.00", "O 3.40 0.52 -0.09", "O -2.87 -3.16 -0.09", "O -2.21 4.19 -0.09", "Hf 1.31 0.96 -0.29", "Hf -1.79 2.32 -0.48", "Hf 3.82 -1.36 -0.48", "F -0.73 0.26 -0.72", "Hf 0.86 -2.87 -0.98", "Hf 1.52 4.49 -0.98", "F 0.21 2.77 -1.08", "O 1.75 -1.01 -1.21", "O 2.67 2.75 -1.43", "O -3.60 -0.93 -1.43", "O -0.89 -2.08 -1.71", "O -1.79 1.91 -2.42", "O 3.82 -1.77 -2.42", "O 1.02 0.95 -2.73", "O 1.15 -2.78 -3.07", "Hf 2.12 -0.83 -3.35", "Hf 2.31 2.51 -3.55", "O 3.41 0.72 -3.54", "Hf -0.91 -2.32 -3.77", "O -2.01 -0.53 -3.78", "Hf -0.72 1.02 -3.97", "O 0.38 -0.76 -4.59"]}, "notes_on_the_results": {"doubts": ["The total energy rose by up to 0.91 eV (4% of the impact's energy)."]}, "run_times": ["r²SCAN relaxation in VASP (132 atoms): 1,731 s on 32 vCPUs (AMD EPYC).", "single points of a free atom or molecule in VASP, in several spin states (r²SCAN) (1 atoms): 32 s on 16 vCPUs (AMD EPYC).", "a leg of a r²SCAN trajectory in VASP, 4 runs (133 atoms): 4,349 to 7,842 s each on 32 vCPUs (AMD EPYC, Intel Xeon).", "single points in VASP (r²SCAN, r²SCAN+rVV10, PBEsol, RPBE), 2 runs (132 to 133 atoms): 383 to 1,345 s each on 32 vCPUs (AMD EPYC).", "single points of a free atom or molecule in VASP, in several spin states (r²SCAN, r²SCAN+rVV10, PBEsol, RPBE) (1 atoms): 54 s on 16 vCPUs (AMD EPYC).", "r²SCAN relaxation in VASP, after an impact (132 atoms): 2,455 s on 32 vCPUs (AMD EPYC).", "r²SCAN single point in VASP, with Bader's charges by critic2 (132 atoms): 262 s on 32 vCPUs (AMD EPYC)."]}